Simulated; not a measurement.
{"material": "P2₁3 CoSi(110) on P2₁/c As₂Se₃(010)", "family": "metals on semiconductors and insulators", "design": {"substrate": "As2Se3", "film": "CoSi", "fit": 1}, "method": "One abrupt interface between two stoichiometric slabs in vacuum, at 0 K, with the film strained to the substrate. Indices are on the axes of each space group's standard setting. Each crystal was relaxed beforehand in r²SCAN+rVV10 in VASP. The learned potential PET-MAD ranked its faces and endings, and with D3 chose the arrangement, and but for magnetic metals and some other magnets set the film's thinning and inner displacements and each slab's far face, which DFT holds as they are. r²SCAN+rVV10 in our DFT code (PAW, 480 eV, dipole correction) relaxed up to 6 Å on each side of the interface, and the same atoms of each slab alone, for up to three pairs of endings. The values are those of the pair with the highest work of separation less the cost of its two cuts, which is the potential's less what the bare slabs gain in DFT. Band edges are those of the unstrained bulk crystals in HSE06, plus any spin–orbit shift from r²SCAN in VASP, lined up by the atoms' potentials in each slab's middle, and followed to the interface along any field there.", "check_against_measurements": {"summary": "The barriers were compared with published measurements on 249 pairs, whatever face was measured and with a pair's two barriers related by its measured gap, and were 0.45 eV off for electrons and 0.53 for holes (root mean square), with the largest misses on wide gaps. Their differences between two substrates under one metal beat predicting none, though for electrons only narrowly without the gaps of over 5 eV, but those between two metals on one substrate didn't: they were 0.44 eV off against 0.38, though 70% of those measured at 0.2 eV or more had the right sign. The works were compared with those of 62 pairs, mostly from liquid drops on ceramics or glass and then raised by 28% (the median by which the solid metals' calculated surface energies exceed their liquids' measured surface tensions), and were 0.76 J/m² too high on average, most of all on nitrides, SiC and diamond, and their differences were worse than predicting none (1.04 against 0.54 J/m²). The dipole is unchecked. Where two metals' barriers were calculated to differ by 0.65 eV or more, the measured difference was typically a third of that, so a ranking of metals is the calculation's, and may not hold in real contacts. The 25 electron barriers that were calculated at 0.6 eV or less, with 1.5 eV or more for holes, were 0.5 eV too low on average. About a fifth of the library was added after this comparison: most of its magnets, ordered alloys and semimetals, every crystal of over 24 atoms, and those with Pr, Nd or a noble gas. Eleven electron barriers with those metals, seven of them Cr's, were then 0.77 eV off, or 0.43 without Cr on BN, which was 2.2 eV too low. Three more were stopped unfinished.", "properties": {"electron barrier": {"bar": "missed, with an error in a change of substrate of 0.63 eV, against a bar of 0.40 and 1.31 for predicting no change", "least_change_taken_as_resolved": "0.65 eV"}, "hole barrier": {"bar": "missed, with an error in a change of substrate of 0.80 eV, against a bar of 0.40 and 1.71 for predicting no change", "least_change_taken_as_resolved": "0.8 eV"}}, "failed": {"a barrier's change between two metals on one substrate": "an error of 0.44 eV, against a bar of 0.40 and 0.38 for predicting no change", "work of separation": "an error in a change of 1.04 J/m², against a bar of 0.45 and 0.54 for predicting no change"}}, "known_limit": "Against measurements of liquid metals on crystals with a gap, this method's works of separation did worse than predicting no change. They are those of ideal, clean faces, and can be many times the measured ones, above all on diamond, SiC and nitrides.", "warnings": ["Nothing tests how far the two crystals would react in time, or whether this interface could be grown. Other faces, endings or oxygen contents can give very different values."], "caution": "Some of these results are doubtful; see the notes after them.", "substrate": {"formula": "As2Se3", "space_group": "P2_1/c", "lattice_lengths_A": [4.306, 9.982, 12.828], "face": "(010)", "cells_in_the_ending": 1, "outer_planes_before_relaxing": "Se₂, As₂Se at 1.0 Å, As₂Se at 2.2 Å, Se₂ at 3.0 Å", "on_the_relaxed_bare_face": "each element's outermost atom lies at a depth of 0.0 Å for Se and 0.8 Å for As", "hse06_gap_eV": 1.96, "r2scan_rvv10_gap_without_spin_orbit_coupling_eV": 1.47, "spin_orbit_coupling_included": true, "bare_ionisation_energy_eV": 5.66, "bare_electron_affinity_eV": 3.7}, "film": {"formula": "CoSi", "space_group": "P2_13", "lattice_lengths_A": [4.376, 4.376, 4.376], "face": "(110)", "cells_in_the_ending": 1, "outer_planes_before_relaxing": "Si, CoSi at 0.6 Å, Co₂ at 1.4 Å, CoSi at 2.1 Å", "on_the_relaxed_bare_face": "each element's outermost atom lies at a depth of 0.0 Å for Si and 0.6 Å for Co", "note": "The lattice lengths are the unstrained crystal's, and the bare levels the strained film's.", "bare_work_function_eV": 5.05}, "fit": "2 cells of CoSi(110) on 1 of As₂Se₃(010), with [001] along [100], in 52.2 Å² and 114 atoms; the film is strained by −1.3% and −2.3% in the plane and +1.6% along its normal", "values": {"electron_barrier_eV": 1.56, "hole_barrier_eV": 0.41, "work_of_separation_J_per_m2": 0.82, "shortest_distance_across_A": 2.28, "interface_dipole_eV": -0.21}, "standard_errors": {}, "definitions": {"electron_barrier_eV": "The substrate's conduction edge less the Fermi level.", "hole_barrier_eV": "The Fermi level less the substrate's valence edge.", "work_of_separation_J_per_m2": "The energy to part the interface into two relaxed slabs, with the film still strained.", "shortest_distance_across_A": "The shortest distance between an atom of the substrate and one of the film.", "interface_dipole_eV": "How far joining raises the film's levels against the substrate's, from where a common vacuum level puts them."}, "search": ["the learned potential PET-MAD, with D3's dispersion, relaxed 32 placings, and has a work of separation of 0.97 J/m² for this one", "As₂Se₃ ends, before relaxing and in one cell of its face, in Se₂, As₂Se at 1.0 Å, As₂Se at 2.2 Å, Se₂ at 3.0 Å", "CoSi ends, before relaxing and in one cell of its face, in Si, CoSi at 0.6 Å, Co₂ at 1.4 Å, CoSi at 2.1 Å", "CoSi is chiral, and the search may have laid it in either hand"], "other_endings": [], "bonding": "shortest distance across 2.28 Å (Si–Se, the film's atom first); contacts within 1.17 times their covalent radii and 0.7 Å of both atoms' shortest: Si–Se 5.7 per nm² at 2.28–2.37 Å, Si–As 1.9 per nm² at 2.32 Å, Co–Se 7.7 per nm² at 2.35–2.49 Å, Co–As 1.9 per nm² at 2.39 Å", "structure": {"cell_A": [[4.306, 0.0, 0.0], [-0.109, 12.122, 0.0], [0.0, 0.0, 51.2]], "symbols": "Se Se As As Se Se As As Se Se Se Se As As Se Se As As Se Se Se Se As As Se Se As As Se Se Se Se As As Se Se As As Se Se Se Se As As Se Se As As Se Se Si Co Si Co Co Co Si Si Si Co Si Co Co Co Si Si Si Co Si Co Co Co Si Si Si Co Si Co Co Co Si Si Si Co Si Co Co Co Si Si Si Co Si Co Co Co Si Si Si Co Si Co Co Co Si Si Si Co Si Co Co Co Si Si", "substrate_atoms": 50, "positions_from_the_learned_potential_A": [[2.31, 10.37, 6.64], [2.38, 4.96, 6.8], [3.85, 12.05, 7.49], [3.94, 3.3, 7.63], [0.33, 7.64, 7.69], [2.53, 1.57, 8.63], [1.75, 9.35, 8.73], [1.75, 6.02, 8.84], [0.17, 11.0, 9.55], [0.22, 4.33, 9.73], [4.12, 7.92, 11.63], [4.18, 1.18, 11.91], [2.62, 6.2, 12.47], [2.61, 2.86, 12.69], [1.81, 10.65, 12.74], [4.01, 4.59, 13.7], [0.4, 8.92, 13.75], [0.52, 0.13, 13.96], [1.97, 7.25, 14.53], [2.02, 1.86, 14.81], [2.17, 10.26, 16.62], [2.23, 4.88, 16.9], [3.68, 11.99, 17.46], [3.8, 3.2, 17.68], [0.18, 7.53, 17.73], [2.39, 1.47, 18.69], [1.59, 9.26, 18.74], [1.58, 5.93, 18.95], [0.02, 10.94, 19.52], [0.07, 4.2, 19.8], [4.12, 7.92, 21.61], [4.18, 1.18, 21.89], [2.62, 6.2, 22.46], [2.61, 2.86, 22.67], [1.81, 10.65, 22.72], [4.01, 4.59, 23.68], [0.4, 8.92, 23.73], [0.52, 0.13, 23.95], [1.97, 7.25, 24.51], [2.02, 1.86, 24.79], [4.06, 0.91, 27.55], [3.68, 4.44, 27.0], [1.34, 1.86, 29.03], [1.27, 4.28, 28.35], [2.21, 10.0, 27.17], [4.19, 2.93, 30.83], [3.97, 10.78, 28.42], [2.72, 8.05, 30.99], [2.35, 0.08, 31.6], [1.92, 5.77, 31.36], [3.42, 10.24, 44.56], [1.34, 4.71, 43.98], [2.57, 6.57, 44.02], [0.37, 7.03, 43.33], [2.54, 8.64, 43.14], [3.47, 4.93, 42.4], [0.43, 9.14, 42.61], [1.27, 5.57, 41.88], [3.4, 7.12, 41.52], [1.28, 7.74, 40.9], [2.57, 9.55, 40.93], [0.36, 10.12, 40.25], [2.56, 5.59, 40.0], [3.44, 7.97, 39.36], [0.45, 6.15, 39.35], [1.24, 8.61, 38.78], [3.38, 10.13, 38.39], [1.31, 4.69, 37.79], [2.6, 6.52, 37.81], [0.4, 7.08, 37.16], [2.53, 8.61, 36.92], [3.44, 4.95, 36.24], [0.43, 9.18, 36.25], [1.27, 5.56, 35.64], [3.39, 7.09, 35.3], [1.29, 7.72, 34.73], [2.6, 9.56, 34.63], [0.4, 10.12, 34.1], [2.56, 5.6, 33.74], [3.52, 7.97, 33.24], [0.41, 6.11, 33.13], [1.19, 8.69, 32.61], [3.48, 4.18, 44.56], [1.28, 10.77, 43.98], [2.62, 0.51, 44.02], [0.43, 0.97, 43.33], [2.59, 2.58, 43.14], [3.41, 10.99, 42.4], [0.48, 3.08, 42.61], [1.21, 11.63, 41.88], [3.45, 1.06, 41.52], [1.34, 1.67, 40.9], [2.62, 3.49, 40.93], [0.41, 4.06, 40.25], [2.5, 11.65, 40.0], [3.49, 1.91, 39.36], [0.5, 0.09, 39.35], [1.29, 2.55, 38.78], [3.43, 4.07, 38.39], [1.26, 10.76, 37.81], [2.65, 0.47, 37.8], [0.45, 1.03, 37.14], [2.58, 2.56, 36.88], [3.41, 11.0, 36.26], [0.47, 3.13, 36.23], [1.22, 11.62, 35.67], [3.46, 1.07, 35.27], [1.32, 1.66, 34.66], [2.63, 3.51, 34.6], [0.42, 4.04, 34.1], [2.55, 11.66, 33.87], [3.42, 1.84, 32.96], [0.53, 0.0, 33.15], [1.32, 2.67, 32.6]], "relaxed_positions_A": [[2.31, 10.37, 6.64], [2.38, 4.96, 6.8], [3.85, 12.05, 7.49], [3.94, 3.3, 7.63], [0.33, 7.64, 7.69], [2.53, 1.57, 8.63], [1.75, 9.35, 8.73], [1.75, 6.02, 8.84], [0.17, 11.0, 9.55], [0.22, 4.33, 9.73], [4.12, 7.92, 11.63], [4.18, 1.18, 11.91], [2.62, 6.2, 12.47], [2.61, 2.86, 12.69], [1.81, 10.65, 12.74], [4.01, 4.59, 13.7], [0.4, 8.92, 13.75], [0.52, 0.13, 13.96], [1.97, 7.25, 14.53], [2.02, 1.86, 14.81], [2.17, 10.26, 16.62], [2.23, 4.88, 16.9], [3.68, 11.99, 17.46], [3.8, 3.2, 17.68], [0.18, 7.53, 17.73], [2.39, 1.47, 18.69], [1.59, 9.26, 18.74], [1.58, 5.93, 18.95], [0.02, 10.94, 19.52], [0.07, 4.2, 19.8], [4.12, 7.92, 21.61], [4.18, 1.18, 21.89], [2.62, 6.2, 22.46], [2.61, 2.86, 22.67], [1.81, 10.65, 22.72], [4.01, 4.59, 23.68], [0.4, 8.92, 23.73], [0.52, 0.13, 23.95], [1.97, 7.25, 24.51], [2.02, 1.86, 24.79], [4.03, 0.94, 27.55], [3.81, 4.46, 26.97], [1.35, 1.83, 29.04], [1.32, 4.26, 28.31], [2.18, 10.04, 27.13], [4.2, 2.94, 30.85], [3.96, 10.79, 28.37], [2.72, 8.13, 30.96], [2.32, 0.02, 31.58], [1.93, 5.82, 31.31], [3.43, 10.24, 44.59], [1.34, 4.71, 44.01], [2.57, 6.56, 44.05], [0.38, 7.03, 43.36], [2.55, 8.63, 43.17], [3.47, 4.93, 42.44], [0.43, 9.14, 42.64], [1.27, 5.57, 41.91], [3.4, 7.12, 41.55], [1.29, 7.73, 40.93], [2.57, 9.54, 40.96], [0.36, 10.11, 40.28], [2.56, 5.58, 40.03], [3.44, 7.97, 39.39], [0.45, 6.14, 39.38], [1.24, 8.6, 38.81], [3.38, 10.12, 38.42], [1.32, 4.68, 37.81], [2.6, 6.52, 37.82], [0.4, 7.08, 37.18], [2.53, 8.61, 36.92], [3.45, 4.94, 36.25], [0.43, 9.17, 36.27], [1.27, 5.57, 35.65], [3.39, 7.09, 35.3], [1.29, 7.72, 34.71], [2.61, 9.54, 34.65], [0.41, 10.11, 34.09], [2.55, 5.6, 33.71], [3.49, 7.95, 33.22], [0.41, 6.1, 33.11], [1.15, 8.7, 32.58], [3.48, 4.18, 44.59], [1.29, 10.77, 44.01], [2.63, 0.5, 44.05], [0.43, 0.96, 43.36], [2.6, 2.57, 43.17], [3.42, 10.99, 42.44], [0.49, 3.08, 42.64], [1.22, 11.63, 41.91], [3.46, 1.06, 41.55], [1.34, 1.67, 40.93], [2.63, 3.48, 40.96], [0.42, 4.05, 40.28], [2.51, 11.64, 40.03], [3.5, 1.91, 39.39], [0.51, 0.08, 39.38], [1.3, 2.54, 38.81], [3.44, 4.06, 38.42], [1.26, 10.75, 37.82], [2.66, 0.47, 37.82], [0.46, 1.02, 37.16], [2.58, 2.55, 36.88], [3.41, 11.01, 36.26], [0.48, 3.12, 36.25], [1.21, 11.62, 35.68], [3.46, 1.06, 35.27], [1.32, 1.64, 34.64], [2.63, 3.51, 34.61], [0.42, 4.05, 34.11], [2.56, 11.64, 33.85], [3.4, 1.81, 32.93], [0.54, -0.01, 33.13], [1.31, 2.7, 32.62]], "largest_force_eV_per_A": 0.054}, "notes_on_the_results": {"warnings": ["The joined cell has rearranged, moving an atom of Se in As₂Se₃ by 3.4 Å, and another search could end elsewhere.", "The crystals have begun to react or mix, and the values include that. These atoms have lost at least half of their shortest bonds to their own crystal, and are bonded to the other: 2 Se of As₂Se₃ (from As to Si), 1 As of As₂Se₃ (from Se to Si) and 1 Se of As₂Se₃ (from As to Co)."]}, "run_times": ["structure search with the learned potential PET-MAD and D3 (114 atoms): 324 s on 16 vCPUs (AMD EPYC).", "r²SCAN+rVV10 potentials and edges of a bulk crystal in our DFT code (20 atoms): 7 s on 16 vCPUs (AMD EPYC).", "HSE06 band edges of a bulk crystal in our DFT code (20 atoms): 35 s on 16 vCPUs (AMD EPYC).", "r²SCAN+rVV10 relaxation of a slab in our DFT code, 3 runs (50 to 114 atoms): 100 to 366 s each on 16 vCPUs (AMD EPYC, Intel Xeon).", "r²SCAN+rVV10 single point of a slab in our DFT code, 3 runs (50 to 114 atoms): 94 to 482 s each on 16 vCPUs (Intel Xeon)."]}